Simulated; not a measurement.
{"material": "Fm-3m Ag(100) on Pm-3m SrTiO₃(100)", "family": "metals on semiconductors and insulators", "design": {"substrate": "SrTiO3", "film": "Ag", "fit": 1}, "method": "One abrupt interface between two stoichiometric slabs in vacuum, at 0 K, with the film strained to the substrate. Indices are on the axes of each space group's standard setting. Each crystal was relaxed beforehand in r²SCAN+rVV10 in VASP. The learned potential PET-MAD ranked its faces and endings, and with D3 chose the arrangement, and but for magnetic metals and some other magnets set the film's thinning and inner displacements and each slab's far face, which DFT holds as they are. r²SCAN+rVV10 in our DFT code (PAW, 480 eV, dipole correction) relaxed up to 6 Å on each side of the interface, and the same atoms of each slab alone, for up to three pairs of endings. The values are those of the pair with the highest work of separation less the cost of its two cuts, which is the potential's less what the bare slabs gain in DFT. Band edges are those of the unstrained bulk crystals in HSE06, plus any spin–orbit shift from r²SCAN in VASP, lined up by the atoms' potentials in each slab's middle, and followed to the interface along any field there.", "check_against_measurements": {"summary": "The barriers were compared with published measurements on 249 pairs, whatever face was measured and with a pair's two barriers related by its measured gap, and were 0.45 eV off for electrons and 0.53 for holes (root mean square), with the largest misses on wide gaps. Their differences between two substrates under one metal beat predicting none, though for electrons only narrowly without the gaps of over 5 eV, but those between two metals on one substrate didn't: they were 0.44 eV off against 0.38, though 70% of those measured at 0.2 eV or more had the right sign. The works were compared with those of 62 pairs, mostly from liquid drops on ceramics or glass and then raised by 28% (the median by which the solid metals' calculated surface energies exceed their liquids' measured surface tensions), and were 0.76 J/m² too high on average, most of all on nitrides, SiC and diamond, and their differences were worse than predicting none (1.04 against 0.54 J/m²). The dipole is unchecked. Where two metals' barriers were calculated to differ by 0.65 eV or more, the measured difference was typically a third of that, so a ranking of metals is the calculation's, and may not hold in real contacts. The 25 electron barriers that were calculated at 0.6 eV or less, with 1.5 eV or more for holes, were 0.5 eV too low on average. About a fifth of the library was added after this comparison: most of its magnets, ordered alloys and semimetals, every crystal of over 24 atoms, and those with Pr, Nd or a noble gas. Eleven electron barriers with those metals, seven of them Cr's, were then 0.77 eV off, or 0.43 without Cr on BN, which was 2.2 eV too low. Three more were stopped unfinished.", "properties": {"electron barrier": {"bar": "missed, with an error in a change of substrate of 0.63 eV, against a bar of 0.40 and 1.31 for predicting no change", "least_change_taken_as_resolved": "0.65 eV"}, "hole barrier": {"bar": "missed, with an error in a change of substrate of 0.80 eV, against a bar of 0.40 and 1.71 for predicting no change", "least_change_taken_as_resolved": "0.8 eV"}}, "failed": {"a barrier's change between two metals on one substrate": "an error of 0.44 eV, against a bar of 0.40 and 0.38 for predicting no change", "work of separation": "an error in a change of 1.04 J/m², against a bar of 0.45 and 0.54 for predicting no change"}}, "known_limit": "Against measurements of liquid metals on crystals with a gap, this method's works of separation did worse than predicting no change. They are those of ideal, clean faces, and can be many times the measured ones, above all on diamond, SiC and nitrides.", "warnings": ["Nothing tests how far the two crystals would react in time, or whether this interface could be grown. Other faces, endings or oxygen contents can give very different values."], "caution": "Some of these results are doubtful; see the notes after them.", "substrate": {"formula": "SrTiO3", "space_group": "Pm-3m", "lattice_lengths_A": [3.902, 3.902, 3.902], "face": "(100)", "cells_in_the_ending": 1, "outer_planes_before_relaxing": "TiO₂, SrO at 2.0 Å", "on_the_relaxed_bare_face": "each element's outermost atom lies at a depth of 0.0 Å for O, 0.1 Å for Ti and 1.8 Å for Sr", "hse06_gap_eV": 3.34, "r2scan_rvv10_gap_without_spin_orbit_coupling_eV": 2.27, "spin_orbit_coupling_included": true, "bare_ionisation_energy_eV": 7.14, "bare_electron_affinity_eV": 3.81}, "film": {"formula": "Ag", "space_group": "Fm-3m", "lattice_lengths_A": [4.083, 4.083, 4.083], "face": "(100)", "cells_in_the_ending": 1, "outer_planes_before_relaxing": "Ag, Ag at 2.0 Å", "note": "The lattice lengths are the unstrained crystal's, and the bare levels the strained film's.", "bare_work_function_eV": 4.35}, "fit": "2 cells of Ag(100) on 1 of SrTiO₃(100), with [010] along [010], in 15.2 Å² and 37 atoms; the film is strained by −4.4% and −4.4% in the plane and +5.7% along its normal", "values": {"electron_barrier_eV": 0.2, "hole_barrier_eV": 3.13, "work_of_separation_J_per_m2": 1.06, "shortest_distance_across_A": 2.43, "interface_dipole_eV": 0.34}, "standard_errors": {"electron_barrier_eV": 0.2, "hole_barrier_eV": 0.2, "interface_dipole_eV": 0.2}, "definitions": {"electron_barrier_eV": "The substrate's conduction edge less the Fermi level.", "hole_barrier_eV": "The Fermi level less the substrate's valence edge.", "work_of_separation_J_per_m2": "The energy to part the interface into two relaxed slabs, with the film still strained.", "shortest_distance_across_A": "The shortest distance between an atom of the substrate and one of the film.", "interface_dipole_eV": "How far joining raises the film's levels against the substrate's, from where a common vacuum level puts them.", "standard_errors": "Rough allowances for tied endings, a field in a slab, charge in r²SCAN's bands or a semimetal's gap on the k-mesh. They aren't statistical, and leave out the method's own error."}, "search": ["the learned potential PET-MAD, with D3's dispersion, relaxed 32 placings of 2 pairs of endings, and has a work of separation of 1.20 J/m² for this one", "SrTiO₃ ends, before relaxing and in one cell of its face, in TiO₂, SrO at 2.0 Å"], "other_endings": ["in the same DFT with SrTiO₃ ending in SrO, TiO₂ at 2.0 Å, which ranks 0.26 J/m² behind: electron barrier 1.00 eV, hole barrier 2.33 eV, dipole +2.09 eV and work of separation 0.81 J/m², with a bare ionisation energy of 4.59 eV for SrTiO₃ and Ag–O nearest across (its joined cell's furthest atom, of Ag, moved 0.26 Å)"], "bonding": "shortest distance across 2.43 Å (Ag–O, the film's atom first); contacts within 1.17 times their covalent radii and 0.7 Å of both atoms' shortest: Ag–O 13.1 per nm² at 2.43 Å", "structure": {"cell_A": [[3.902, 0.0, 0.0], [0.0, 3.902, 0.0], [0.0, 0.0, 44.8]], "symbols": "Sr O Ti O O Sr O Ti O O Sr O Ti O O Sr O Ti O O Sr O Ti O O Ag Ag Ag Ag Ag Ag Ag Ag Ag Ag Ag Ag", "substrate_atoms": 25, "positions_from_the_learned_potential_A": [[0.0, 0.0, 7.27], [1.95, 1.95, 7.06], [1.95, 1.95, 8.97], [3.9, 1.95, 9.01], [1.95, 3.9, 9.01], [0.0, 0.0, 11.02], [1.95, 1.95, 10.98], [1.95, 1.95, 12.91], [0.0, 1.95, 12.91], [1.95, 0.0, 12.91], [0.0, 0.0, 14.86], [1.95, 1.95, 14.86], [1.95, 1.95, 16.81], [0.0, 1.95, 16.81], [1.95, 0.0, 16.81], [0.0, 0.0, 18.76], [1.95, 1.95, 18.76], [1.94, 1.95, 20.66], [0.01, 1.95, 20.73], [1.96, 3.9, 20.73], [3.9, 0.01, 22.69], [1.96, 1.95, 22.67], [1.93, 1.97, 24.51], [0.01, 1.94, 24.59], [1.96, 3.89, 24.59], [1.96, 1.96, 37.74], [1.96, 0.01, 35.6], [1.97, 1.97, 33.44], [1.96, 0.01, 31.28], [1.95, 1.97, 29.11], [1.95, 0.01, 27.01], [0.01, 0.01, 37.74], [0.01, 1.96, 35.6], [0.02, 0.01, 33.44], [0.01, 1.96, 31.28], [0.0, 0.02, 29.13], [3.9, 1.97, 27.01]], "relaxed_positions_A": [[0.0, 0.0, 7.27], [1.95, 1.95, 7.06], [1.95, 1.95, 8.97], [3.9, 1.95, 9.01], [1.95, 3.9, 9.01], [0.0, 0.0, 11.02], [1.95, 1.95, 10.98], [1.95, 1.95, 12.91], [0.0, 1.95, 12.91], [1.95, 0.0, 12.91], [0.0, 0.0, 14.86], [1.95, 1.95, 14.86], [1.95, 1.95, 16.81], [0.0, 1.95, 16.81], [1.95, 0.0, 16.81], [0.0, 0.0, 18.76], [1.95, 1.95, 18.76], [1.94, 1.96, 20.68], [0.01, 1.95, 20.72], [1.96, 3.9, 20.72], [3.89, 0.01, 22.71], [1.96, 1.95, 22.67], [1.93, 1.97, 24.52], [0.01, 1.94, 24.58], [1.96, 3.89, 24.58], [1.95, 1.96, 37.8], [1.94, 0.01, 35.67], [1.95, 1.97, 33.51], [1.95, 0.01, 31.33], [1.95, 1.96, 29.12], [1.95, 0.01, 27.01], [-0.01, 0.01, 37.8], [-0.01, 1.96, 35.67], [0.0, 0.01, 33.51], [0.0, 1.96, 31.33], [-0.0, 0.01, 29.17], [3.9, 1.96, 27.01]], "largest_force_eV_per_A": 0.014}, "notes_on_the_results": {"warnings": ["The Fermi level has reached r²SCAN's own conduction band, whose carriers hold it back, so the barriers are less sure. The edges are read just behind the relaxed atoms."]}, "run_times": ["structure search with the learned potential PET-MAD and D3 (37 atoms): 157 s on 16 vCPUs (AMD EPYC).", "r²SCAN+rVV10 potentials and edges of a bulk crystal in our DFT code (5 atoms): 4 s on 16 vCPUs (AMD EPYC).", "HSE06 band edges of a bulk crystal in our DFT code (5 atoms): 5 s on 16 vCPUs (Intel Xeon).", "r²SCAN+rVV10 relaxation of a slab in our DFT code, 5 runs (12 to 37 atoms): 23 to 87 s each on 16 vCPUs (AMD EPYC, Intel Xeon).", "r²SCAN+rVV10 single point of a slab in our DFT code, 5 runs (12 to 37 atoms): 11 to 165 s each on 16 vCPUs (AMD EPYC, Intel Xeon)."]}